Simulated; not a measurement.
{"property": "how strain changes a point defect's energies", "host": "zinc-blende GaP", "formula": "GaP", "defect": "Mg on a site of Ga", "symbol": "Mg_Ga", "method": "Plane-wave PAW DFT, in a supercell of 256 sites with one k-point away from Γ, Gaussian smearing of 0.01 eV and no symmetry, at 0 K and without vibrations, dispersion or spin–orbit coupling. Each charge starts from its own lowest site, structure and spin, which a search of many sites, rebonded shapes and random moves had found in r²SCAN and HSE06, without strain and with an older build. HSE06 relaxed the atoms to 0.005 eV/Å without strain, and to 0.01 at each strain of the series. DD-r²SCAN and r²SCAN each moved the atoms again, without strain. Each method has its own lattice and elastic constants, and its cutoff's middle is 390 eV in HSE06, 450 eV in DD-r²SCAN and 450 eV in r²SCAN. DD-r²SCAN is a dielectric-dependent global hybrid on r²SCAN, whose 10.7% of exact exchange is the inverse of r²SCAN's optical permittivity. G₀W₀ gives only the slope of the host's gap, on r²SCAN's orbitals and lattice and among 6×6×6 k-points. Each relaxed cell was searched for lower electronic states. A strained one starts from the unstrained structure and magnetic order, so another form may come lower under strain. Dipoles come from the stress less the perfect supercell's, averaged over the defect's own symmetry. Charged formation energies have Kumagai and Oba's correction, with r²SCAN's static permittivity and its slope in the strain. Their dipoles take the band edge's own slope, in place of the program's estimated offset.", "known_error": "Against measurements, and as a share of their mean size, HSE06 missed the volumes of 12 dopants in Si, Ge, GaAs and diamond by 20% on average, the pressure shifts of 16 levels in Si, Ge, GaAs and InP by 19%, and the traceless dipoles of 6 defects in Si and diamond by 26%, with every clear sign right. Most of those levels' shifts are largely the band's own. No other host was checked, and so no oxide or nitride.", "definitions": "Strain and stress are positive in tension. The conventional cell's a lies along x and its b in the plane of x and y, and tensors are listed as xx, yy, zz, yz, xz and xy. The elastic dipole is minus the formation energy's slope in the strain, with the atoms' chemical potentials fixed. The relaxation volume is that energy's slope in the pressure, where 1 Å³ is 6.24 meV/GPa. It's the crystal's change of volume at a fixed number of sites. An atom's listed neighbours are only its nearest, and may leave out bonds that are over about a tenth longer. A charged defect's values depend on where its electrons go, and have the Fermi level tied to the valence band's top unless they name the conduction band. Where a strain splits either edge, dipoles and slopes take its mean, while the series takes the highest valence state and the lowest conduction one. Under biaxial strain the crystal is a film on the named plane with a free face, and under uniaxial stress a bar along the named direction with free sides, both by linear elasticity.", "notes": [], "host_crystal": {"space_group": "F-43m", "a_b_c_Å": {"HSE06": [5.465, 5.465, 5.465], "DD-r²SCAN": [5.444, 5.444, 5.444], "r²SCAN": [5.452, 5.452, 5.452]}, "volume_per_atom_Å3": {"HSE06": 20.4, "DD-r²SCAN": 20.17, "r²SCAN": 20.26}, "bulk_modulus_GPa": {"HSE06": 88, "DD-r²SCAN": 91, "r²SCAN": 88}, "elastic_constants_in_HSE06_GPa": {"C11": 142, "C12": 61, "C44": 72}, "band_gap_eV": {"HSE06": 2.27, "DD-r²SCAN": 2.35, "r²SCAN": 1.85}, "gap_under_pressure_meV_per_GPa": {"HSE06": -20.1, "DD-r²SCAN": -17.8, "r²SCAN": -19.1, "G₀W₀": -13.3}, "dipole_to_add_per_unit_charge_for_the_conduction_band_in_HSE06_eV": [-1.8, -1.8, -1.8, 0.0, 0.0, 0.0]}, "states": [{"charge": -1, "net_spin_μB": 0, "structure_in_HSE06": {"point_group_within_0.04_Å": "-43m", "in_words": "One Mg has 4 P at 2.47 Å, and lies on a site of Ga, which in the perfect crystal has 4 neighbours at a mean 2.37 Å.", "nearest_atoms_Å": ["Mg 0.00 0.00 0.00", "P -1.42 -1.42 -1.42", "P 1.42 1.42 -1.42", "P 1.42 -1.42 1.42", "P -1.42 1.42 1.42"]}, "Bader_charges_and_volumes_in_HSE06": "Mg +1.59 e and 6.4 Å³; the perfect host's Ga +0.97 e and 14.6 Å³; the perfect host's P -0.97 e and 26.2 Å³", "elastic_dipole_eV": {"HSE06": [3.7, 3.7, 3.7, 0.0, 0.0, 0.0], "DD-r²SCAN": [4.0, 4.0, 4.0, 0.0, 0.0, 0.0], "r²SCAN": [3.8, 3.8, 3.8, 0.0, 0.0, 0.0]}, "relaxation_volume_Å3": {"HSE06": 6.8, "DD-r²SCAN": 7.1, "r²SCAN": 7.0}, "relaxation_volume_with_the_Fermi_level_at_the_conduction_band_Å3": {"HSE06": 10.0, "DD-r²SCAN": 9.9, "r²SCAN": 10.0}, "slopes_of_the_formation_energy": {"meV_per_%_of_biaxial_strain": {"(0 0 1)": {"HSE06": -42, "DD-r²SCAN": -46, "r²SCAN": -44}}, "meV_per_%_of_strain_under_uniaxial_stress": {"[1 1 0]": {"HSE06": -21, "DD-r²SCAN": -23, "r²SCAN": -22}}}}], "agreement_of_the_methods": "Each of the defect's volumes and slopes has 3 methods. Of the 4 that aren't close to zero, they agree on every sign, and their range is a median 6% of the largest size.", "series_in_HSE06": {"hydrostatic_pressure": {"volume_change_%": [-1.5, 0.0, 1.5], "pressure_GPa": [1.36, 0.0, -1.27], "band_gap_eV": [2.246, 2.271, 2.295], "charge_-1": {"change_in_formation_energy_meV": [57, 0, -57], "mean_distance_from_Mg_to_its_4_nearest_P_Å": [2.452, 2.466, 2.479]}}, "biaxial_strain_on_(0 0 1)": {"strain_%": [-2.0, -1.0, 0.0, 1.0, 2.0], "stress_GPa": [-3.21, -1.55, 0.0, 1.46, 2.82], "volume_change_per_unit_strain": 1.14, "band_gap_eV": [2.046, 2.16, 2.271, 2.114, 1.959], "rise_of_the_valence_top_beyond_its_mean_slope_meV": [81, 38, 0, 71, 139], "what_spin–orbit_coupling_would_add_to_that_rise_meV": [0, 0, 0, -18, -24], "charge_-1": {"change_in_formation_energy_meV": [-5, 2, 0, -116, -233], "mean_distance_from_Mg_to_its_4_nearest_P_Å": [2.445, 2.455, 2.466, 2.476, 2.487]}}, "uniaxial_stress_along_[1 1 0]": {"strain_%": [-1.0, 0.0, 1.0], "stress_GPa": [-1.5, 0.0, 1.44], "volume_change_per_unit_strain": 0.56, "band_gap_eV": [2.175, 2.271, 2.183], "rise_of_the_valence_top_beyond_its_mean_slope_meV": [60, 0, 34], "what_spin–orbit_coupling_would_add_to_that_rise_meV": [-17, 0, -6], "charge_-1": {"change_in_formation_energy_meV": [-40, 0, -56], "mean_distance_from_Mg_to_its_4_nearest_P_Å": [2.461, 2.466, 2.471]}}}, "run_times": ["HSE06 relaxation and search for lower states of the perfect supercell, in the DFT code (256 atoms): 56 s on one H200.", "HSE06 relaxation and search for lower states, in the DFT code (256 atoms): 2,336 s on 32 vCPUs (AMD EPYC 9755).", "HSE06 relaxations and searches for lower states under strain of the perfect supercell, in the DFT code, 2 runs (256 atoms): 99 to 100 s each on one H200.", "HSE06 relaxations and searches for lower states under strain of the perfect supercell, in the DFT code (256 atoms): 179 s on one H100.", "HSE06 relaxations and searches for lower states under strain, in the DFT code (256 atoms): 16,816 s on 32 vCPUs (Intel Xeon).", "DD-r²SCAN relaxation and search for lower states of the perfect supercell, in the DFT code (256 atoms): 72 s on one H100.", "DD-r²SCAN relaxation and search for lower states, in the DFT code (256 atoms): 83 s on one H100.", "r²SCAN relaxation and search for lower states of the perfect supercell, in the DFT code (256 atoms): 176 s on 32 vCPUs (AMD EPYC).", "r²SCAN relaxation and search for lower states, in the DFT code (256 atoms): 261 s on 32 vCPUs (Intel Xeon)."]}